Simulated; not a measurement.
{"reaction": "NbBr5 + SiH2Cl2 → NbBr4Cl + SiH2BrCl", "what": "Exchange of ligands in the gas: Br on Nb changes places with Cl on the Si of SiH2Cl2.", "about": "One reaction of two uncharged molecules in the gas. The first is a precursor for atomic layer or chemical vapour deposition, a fragment of one or the product of its earlier exchanges, and the other a co-reactant, etchant, by-product or radical that it may meet. Such reactions run where doses overlap, and are only analogues of those on a surface. The reaction was listed by rule, so the same pair may react faster in another way, and its molecules may never have been made. Each is taken as a monomer, though some, such as BH3 and many of Al's, dimerise. Formulas show which atoms are joined, and no multiple bonds.", "method": {"program": "PySCF 2.15.1, in Gaussian basis sets with density fitting. Elements beyond Kr have scalar-relativistic core potentials, and lighter ones no relativity.", "search": "The learned potential OrbMol-v2 searched each molecule's shapes, conformers and spins. It sought the path from random guesses with the bonds half made, and by drawing the free molecules together, and followed each saddle down on both sides. Isomers of one complex are taken to interconvert freely.", "structures": "The lowest few forms of each molecule and the lowest path's saddles were relaxed in ωB97X-D3(BJ), in def2-TZVP with def2-SVP on C and H. So were that path's intermediates, and the reactants' complex and the deepest one where the potential binds them by over 34 kJ/mol, in one whole spin. That functional also gave the harmonic vibrations (by finite differences), the dipoles, the Mayer bond orders and the Hirshfeld charges, whose free atoms are spherical, spin-restricted Hartree–Fock ones.", "energies": "Single points on those structures in def2-TZVPD, with no counterpoise correction. ωB97M-V is the main method, and each molecule has the spin that is lowest in it. Open shells are unrestricted, and so is a singlet saddle, pair's complex or molecule with a partly filled d shell, where ωB97X-D3(BJ) finds that lower. Those states were tested for stability only in that functional, from which the others start. The d⁰ molecules of Cr, Ru and Os were tested too, unless a doubt says otherwise, but are taken as open shells only where all four functionals prefer that by 8 kJ/mol or more, since exact exchange favours it. Other singlet molecules are restricted and untested. r²SCAN has no exact exchange, and usually puts barriers too low. Spin–orbit coupling is left out, but for the levels of free O, OH and halogen atoms, which are from separate first-order PBE0 runs in our DFT code.", "CCSD(T)": "On restricted Hartree–Fock orbitals with a frozen core, in def2-TZVPP, plus MP2's change on going to def2-QZVPP. It isn't extrapolated to a complete basis. Transition metals' outer s and p shells, and the d shells of Ga to Br and In to I, are correlated in these valence bases with no counterpoise correction, which overbinds their saddles and complexes (by up to 26 kJ/mol, or 39%, in a few tests in MP2).", "thermal_terms": "Ideal gases at 1 bar, of rigid rotors with unscaled harmonic vibrations, each in one conformer. The entropy of modes under about 100 cm⁻¹ is damped by Grimme's formula. All the methods share these terms.", "rates": "Transition-state theory from the free reactants over each saddle, with Eckart's tunnelling. That is in series with their meeting, as hard spheres 5 Å across, and with the products' parting, by detailed balance with such a meeting (or for a single product, with its falling apart at kT/h). They're forward rates, in the limit of high pressure, with any complex in a steady state. An error of 10 kJ/mol changes one eightfold at 300 °C. The shared entropies' error can be tenfold too, and isn't in the spread."}, "known_errors": ["Against measurements on small molecules, ωB97M-V missed three of our five marks. Its reaction enthalpies are off by 7 kJ/mol on average (8%) in 27 cases with no transition metal, which passed, and by 20 (24%) in 14 with one, which missed. Its 16 rates of abstraction are off threefold on average, which passed. Its 12 other rates are off twentyfold, and their changes between like cases by 106%, which missed. The worst are its only two of transition metals: Ti(NMe2)4 with NH3 is ten million times too slow, for no known reason, and Fe(CO)4 with H2, which changes spin, 20,000 times too fast. Its 20 activation energies are off by 7 kJ/mol (42%), which missed. In that order CCSD(T), which lacks that Ti case, is off by 6%, 16%, elevenfold, eightfold and 21%. Four more cases have no calculated rate. Nearly all the rates are of silanes and germanes, and none is of Mo, W, Ru, Rh or Ir, nor of an exchange between centres, a silylation, an addition to an oxo or a transfer of O.", "In 47 random cases with a rate, most of them small, a separate search from other random starts gave one over ten times higher in 1 (2%), by 300,000 times, and over ten times lower in 2.", "DFT refines only the potential's lowest saddle for a stage, unless that fails. "], "molecules": {"NbBr5": {"spin": "singlet", "reacting_bonds": ["Nb–Br 2.45 Å, order 1.16"], "charges_e": ["Nb +0.61"], "dipole_D": 0.01, "symmetry_number": 6}, "SiH2Cl2": {"spin": "singlet", "reacting_bonds": ["Si–Cl 2.04 Å, order 1.18"], "charges_e": ["Si +0.35"], "dipole_D": 1.23, "symmetry_number": 2}, "NbBr4Cl": {"spin": "singlet", "reacting_bonds": ["Nb–Cl 2.30 Å, order 1.14"], "charges_e": ["Nb +0.63"], "dipole_D": 0.11, "symmetry_number": 3}, "SiH2BrCl": {"spin": "singlet", "reacting_bonds": ["Si–Br 2.20 Å, order 1.18"], "charges_e": ["Si +0.33"], "dipole_D": 1.2, "symmetry_number": 1}}, "reaction_enthalpy_at_298_K_kJ_mol": {"ωB97M-V": 3.9, "PW6B95-D3(BJ)": 6.8, "PBE0-D3(BJ)": 5.3, "r²SCAN-D4": 4.3, "CCSD(T)": 7.1, "range": "3.2 kJ/mol, of values near zero", "signs": "agree"}, "of_which_zero_point_kJ_mol": 0.0, "reaction_entropy_at_298_K_J_mol_K": 13.2, "ωB97M-V_reaction_free_energy_at_1_bar_kJ_mol": {"100 °C": -1.2, "200 °C": -2.8, "300 °C": -4.4, "400 °C": -6.0}, "paths": [{"whole_spin": "singlet", "tries": 192, "path": "The lowest found. A lower one may exist.", "stages": [{"saddle_between": "the reactants' complex and the products' complex, by descents in DFT", "imaginary_mode_cm-1": "144i", "enthalpy_over_the_free_reactants_at_298_K_kJ_mol": {"ωB97M-V": 68.1, "PW6B95-D3(BJ)": 59.2, "PBE0-D3(BJ)": 62.1, "r²SCAN-D4": 71.9, "range": "12.7 kJ/mol, 19% of their mean size", "signs": "agree"}, "of_which_zero_point_kJ_mol": 2.9, "entropy_at_298_K_J_mol_K": -178.3, "parting": ["Nb–Br 2.64 Å, order 0.71", "Si–Cl 2.30 Å, order 0.69"], "forming": ["Nb–Cl 2.57 Å, order 0.60", "Si–Br 2.53 Å, order 0.61"], "charge_on_the_first_reactants_atoms_e": 0.07, "structure_Å": "Nb 0.00 0.00 0.00; Br -0.57 -0.09 -2.31; Br 2.39 0.18 0.09; Br -0.33 2.42 0.17; Br 0.01 -2.42 0.29; Br -2.52 -0.16 0.76; Cl -4.10 0.05 3.47; Si -2.15 0.67 3.12; H -2.12 2.07 2.68; H -1.67 0.47 4.50; Cl -0.01 0.06 2.57"}]}], "rates": {"°C": [100, 200, 300, 400], "log10_rate_constant_cm3_per_molecule_and_s": {"ωB97M-V": [-25.3, -23.2, -21.8, -20.7], "PW6B95-D3(BJ)": [-24.1, -22.2, -21.0, -20.0], "PBE0-D3(BJ)": [-24.5, -22.5, -21.2, -20.3], "r²SCAN-D4": [-25.9, -23.6, -22.1, -21.0], "range": [1.8, 1.4, 1.1, 1.0]}, "ωB97M-V_log10_chance_per_collision": [-15.7, -13.6, -12.2, -11.3], "ωB97M-V_limited_at_300_°C_by": "a saddle", "ωB97M-V_tunnelling_factor_at_the_highest_saddle": [1.0, 1.0, 1.0, 1.0]}, "run_times": ["search over shapes, conformers and spins, with the learned potential OrbMol-v2, 4 runs (5 to 6 atoms): 13 to 21 s each on 4 vCPUs (AMD EPYC, Intel Xeon).", "ωB97X-D3(BJ) relaxations and vibrations, and single points in four functionals, in PySCF, 2 runs (6 atoms): 955 to 1,938 s each on 8 vCPUs (AMD EPYC).", "ωB97X-D3(BJ) relaxations and vibrations, and single points in four functionals, in PySCF, 2 runs (5 atoms): 66 to 103 s each on 4 vCPUs (AMD EPYC).", "search for a reaction's path, with the learned potential OrbMol-v2, 2 runs (11 atoms): 188 to 412 s each on 16 vCPUs (AMD EPYC).", "ωB97X-D3(BJ) saddle search and vibrations, and single points in four functionals, in PySCF (11 atoms): 8,463 s on 16 vCPUs (AMD EPYC).", "CCSD(T) in a triple-zeta basis, and MP2 in that and a quadruple-zeta one, in PySCF (6 atoms): 1,318 s on 32 vCPUs (AMD EPYC).", "CCSD(T) in a triple-zeta basis, and MP2 in that and a quadruple-zeta one, in PySCF, 2 runs (5 atoms): 63 to 89 s each on 4 vCPUs (AMD EPYC).", "CCSD(T) in a triple-zeta basis, and MP2 in that and a quadruple-zeta one, in PySCF (6 atoms): 2,102 s on 16 vCPUs (AMD EPYC)."]}